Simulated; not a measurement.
{"series": "Adsorption of the fluoromethanes on Ge(100)-(2×1), with one OH and one H on each dimer, and every OH on the same side of the row", "what_changes": "the number of F", "about": "These values are gathered from the members' own records, and the series may have further members that aren't given here. A pair of members is compared in the methods that have both. The methods disagree on it if two put it in opposite orders, each by more than any stated margin, and it's otherwise too close to tell if one is within that margin. Signs are counted likewise. A percentage is null where the mean size is within the margin. Agreement between methods doesn't show that they're right.", "quantities": [{"quantity": "adsorption energy, in eV", "methods_and_checks": ["Plane-wave PAW DFT, with one adsorbate in a periodic slab's cell. A learned potential proposed the poses, r²SCAN+rVV10 relaxed the best, and the other functionals took its lowest structure, which they relaxed again on metals and left as it was elsewhere, so another form may be lower in them. Each value is for the lowest structure found in which the adsorbate stays whole, counted from the clean slab and the free adsorbate, and is negative for binding. A member that reacted in every start, or in effect in its lowest structure, is missing. Reactions weren't searched for and no barrier was calculated, so a member with no remark on a lower product may be only metastable too. Members can also differ in their cell, as each one's coverage shows, and unlike surfaces in their slab's thickness and in how fully they're ended."], "members": [{"member": "CH4", "note": "0.8 per nm²; no bond to the surface; its class is unchecked against measurements", "r²SCAN+rVV10": -0.16, "rev-vdW-DF2": -0.13, "RPBE-D3": -0.16, "HSE06-D3": -0.15, "ωB97M-V": -0.15}, {"member": "CHF3", "note": "0.8 per nm²; hydrogen-bonded; its class is unchecked against measurements", "r²SCAN+rVV10": -0.39, "rev-vdW-DF2": -0.32, "RPBE-D3": -0.26, "HSE06-D3": -0.3, "ωB97M-V": -0.38}, {"member": "CF4", "note": "0.8 per nm²; no bond to the surface; its class is unchecked against measurements", "r²SCAN+rVV10": -0.27, "rev-vdW-DF2": -0.19, "RPBE-D3": -0.13, "HSE06-D3": -0.17, "ωB97M-V": -0.25}], "agreement": {"margin": 0.05, "all methods": {"on_each_member's_sign": {"agree": 3, "disagree": 0}, "on_each_pair's_order": {"agree": 2, "disagree": 0, "too_close_to_tell": 1}}, "rev-vdW-DF2 against r²SCAN+rVV10": {"on_each_member's_sign": {"agree": 3, "disagree": 0}, "on_each_pair's_order": {"agree": 3, "disagree": 0}, "mean_difference": 0.06, "mean_absolute_difference_as_percent_of_the_mean_size": 22.0, "mean_absolute_difference_in_changes_between_members_as_percent_of_their_mean_size": 21.7}, "RPBE-D3 against r²SCAN+rVV10": {"on_each_member's_sign": {"agree": 3, "disagree": 0}, "on_each_pair's_order": {"agree": 2, "disagree": 0, "too_close_to_tell": 1}, "mean_difference": 0.09, "mean_absolute_difference_as_percent_of_the_mean_size": 32.9, "mean_absolute_difference_in_changes_between_members_as_percent_of_their_mean_size": 60.9}, "HSE06-D3 against r²SCAN+rVV10": {"on_each_member's_sign": {"agree": 3, "disagree": 0}, "on_each_pair's_order": {"agree": 2, "disagree": 0, "too_close_to_tell": 1}, "mean_difference": 0.0667, "mean_absolute_difference_as_percent_of_the_mean_size": 24.4, "mean_absolute_difference_in_changes_between_members_as_percent_of_their_mean_size": 39.1}, "ωB97M-V against r²SCAN+rVV10": {"on_each_member's_sign": {"agree": 3, "disagree": 0}, "on_each_pair's_order": {"agree": 3, "disagree": 0}, "mean_difference": 0.0133, "mean_absolute_difference_as_percent_of_the_mean_size": 4.9, "mean_absolute_difference_in_changes_between_members_as_percent_of_their_mean_size": 4.3}}}]}